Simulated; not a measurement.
{"series": "Adsorption of the compounds MCl4 on GaAs(110), with one OH on each top Ga and one H on each top As", "what_changes": "the central atom M", "about": "These values are gathered from the members' own records, and the series may have further members that aren't given here. A pair of members is compared in the methods that have both. The methods disagree on it if two put it in opposite orders, each by more than any stated margin, and it's otherwise too close to tell if one is within that margin. Signs are counted likewise. A percentage is null where the mean size is within the margin. Agreement between methods doesn't show that they're right.", "quantities": [{"quantity": "adsorption energy, in eV", "methods_and_checks": ["Plane-wave PAW DFT, with one adsorbate in a periodic slab's cell. A learned potential proposed the poses, r²SCAN+rVV10 relaxed the best, and the other functionals took its lowest structure, which they relaxed again on metals and left as it was elsewhere, so another form may be lower in them. Each value is for the lowest structure found in which the adsorbate stays whole, counted from the clean slab and the free adsorbate, and is negative for binding. A member that reacted in every start, or in effect in its lowest structure, is missing. Reactions weren't searched for and no barrier was calculated, so a member with no remark on a lower product may be only metastable too. Members can also differ in their cell, as each one's coverage shows, and unlike surfaces in their slab's thickness and in how fully they're ended."], "members": [{"member": "SiCl4", "note": "0.7 per nm²; Si bonded to the surface's O at 1.73 Å; counted from a metastable form of the clean slab; the search also met a lower product of a reaction, at -1.88 eV in r²SCAN+rVV10; its class is unchecked against measurements", "r²SCAN+rVV10": -0.57, "rev-vdW-DF2": -0.47, "RPBE-D3": -0.34, "HSE06-D3": -0.71, "ωB97M-V": -0.65}, {"member": "TiCl4", "note": "0.7 per nm²; Ti bonded to the surface's O at 2.08 Å, hydrogen-bonded; counted from a metastable form of the clean slab; the search also met a lower product of a reaction, at -1.81 eV in r²SCAN+rVV10; its class is unchecked against measurements", "r²SCAN+rVV10": -1.17, "rev-vdW-DF2": -1.0, "RPBE-D3": -0.98, "HSE06-D3": -1.29, "ωB97M-V": -1.18}, {"member": "ZrCl4", "note": "0.7 per nm²; Zr bonded to the surface's O at 2.25 Å; counted from a metastable form of the clean slab; the search also met a lower product of a reaction, at -2.07 eV in r²SCAN+rVV10; its class is unchecked against measurements", "r²SCAN+rVV10": -1.7, "rev-vdW-DF2": -1.45, "RPBE-D3": -1.34, "HSE06-D3": -1.84, "ωB97M-V": -1.82}, {"member": "HfCl4", "note": "0.7 per nm²; Hf bonded to the surface's O at 2.22 Å; counted from a metastable form of the clean slab; the search also met a lower product of a reaction, at -2.14 eV in r²SCAN+rVV10; its class is unchecked against measurements", "r²SCAN+rVV10": -1.73, "rev-vdW-DF2": -1.47, "RPBE-D3": -1.33, "HSE06-D3": -1.86, "ωB97M-V": -1.85}], "agreement": {"margin": 0.05, "all methods": {"on_each_member's_sign": {"agree": 4, "disagree": 0}, "on_each_pair's_order": {"agree": 5, "disagree": 0, "too_close_to_tell": 1}}, "rev-vdW-DF2 against r²SCAN+rVV10": {"on_each_member's_sign": {"agree": 4, "disagree": 0}, "on_each_pair's_order": {"agree": 5, "disagree": 0, "too_close_to_tell": 1}, "mean_difference": 0.195, "mean_absolute_difference_as_percent_of_the_mean_size": 15.1, "mean_absolute_difference_in_changes_between_members_as_percent_of_their_mean_size": 14.0}, "RPBE-D3 against r²SCAN+rVV10": {"on_each_member's_sign": {"agree": 4, "disagree": 0}, "on_each_pair's_order": {"agree": 5, "disagree": 0, "too_close_to_tell": 1}, "mean_difference": 0.295, "mean_absolute_difference_as_percent_of_the_mean_size": 22.8, "mean_absolute_difference_in_changes_between_members_as_percent_of_their_mean_size": 19.0}, "HSE06-D3 against r²SCAN+rVV10": {"on_each_member's_sign": {"agree": 4, "disagree": 0}, "on_each_pair's_order": {"agree": 5, "disagree": 0, "too_close_to_tell": 1}, "mean_difference": -0.133, "mean_absolute_difference_as_percent_of_the_mean_size": 10.3, "mean_absolute_difference_in_changes_between_members_as_percent_of_their_mean_size": 1.7}, "ωB97M-V against r²SCAN+rVV10": {"on_each_member's_sign": {"agree": 4, "disagree": 0}, "on_each_pair's_order": {"agree": 5, "disagree": 0, "too_close_to_tell": 1}, "mean_difference": -0.0825, "mean_absolute_difference_as_percent_of_the_mean_size": 6.4, "mean_absolute_difference_in_changes_between_members_as_percent_of_their_mean_size": 9.2}}}]}